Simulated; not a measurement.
{"formula": "Ba3Ge6O12N2", "space_group": "P-3", "property": "elastic stiffness", "method": {"name": "r²SCAN, from the stresses under strains of about 1% with the atoms relaxed, at 0 K", "program": "dft", "known_error": "In our tests of r²SCAN on semiconductors and insulators without moments, the bulk modulus was typically 6% from the measured one (167 crystals), and the shear modulus 4%, mostly too high (57)."}, "notes": ["The constants are the independent ones, in Voigt's notation, with x along a and y in the plane of a and b.", "The first three moduli are a polycrystal's, as Hill's means of Reuss's and Voigt's bounds, and they give the sound speeds and the Debye temperature. The hydrostatic bulk modulus is a single crystal's, in the limit of zero pressure. The minimum conductivity is Cahill's estimate of what vibrations alone would carry in the same solid fully disordered, at high temperature, and isn't the crystal's.", "An elastically stable crystal can still have unstable vibrations.", "The remaining notes are on the crystal's structure and ground state.", "The gap in r²SCAN is typically 20 to 30% too narrow, by our tests."], "caution": "Some of these results are doubtful; see the notes after them.", "structure": {"cell": {"a": 7.774, "c": 6.648}, "sites": [["Ba", "1a", 0, 0, 0], ["Ba", "2d", "1/3", "2/3", 0.1062], ["Ge", "6g", 0.1624, 0.4035, 0.6176], ["O", "6g", 0.0218, 0.3168, 0.3913], ["O", "6g", 0.0469, 0.3571, 0.8454], ["N", "2d", "1/3", "2/3", 0.5621]], "relaxed_in": "r²SCAN", "starting_structure": "a guess, made by putting other elements into another crystal's structure, and relaxing or resizing it with learned potentials"}, "values": {"bulk_modulus_GPa": 66.5, "shear_modulus_GPa": 30.3, "young_modulus_GPa": 79.0, "poisson_ratio": 0.3, "elastically_stable": true, "elastic_constants_GPa": {"C11": 133, "C12": 55.4, "C13": 35.4, "C33": 94.7, "C44": 29.4, "C14": 12.2, "C15": -13.6}, "density_g_per_cm3": 5.1, "hydrostatic_bulk_modulus_GPa": 64.9, "bulk_modulus_bounds_GPa": [64.9, 68.1], "shear_modulus_bounds_GPa": [25.5, 35.2], "universal_anisotropy_index": 1.9, "bulk_over_shear_modulus": 2.19, "young_moduli_along_x_y_z_GPa": [82.0, 82.0, 81.4], "linear_compressibilities_along_x_y_z_per_TPa": [3.87, 3.87, 7.67], "longitudinal_sound_speed_km_per_s": 4.58, "transverse_sound_speed_km_per_s": 2.44, "mean_sound_speed_km_per_s": 2.73, "debye_temperature_K": 328, "minimum_lattice_thermal_conductivity_W_per_m_K": 0.86}, "ground_state": {"method": "r²SCAN", "program": "dft", "energy_above_hull_meV_per_atom": 0, "magnetic_order": "none"}, "notes_on_the_results": {"notes": ["The crystal is so anisotropic that its polycrystal's shear modulus, and what follows from that, is only a rough guide."]}, "run_times": {"this_property": ["r²SCAN relaxation in a fixed cell for the elastic constants, 5 runs (23 atoms, 80 k-points): from 21 s (2 steps) to 41 s (6 steps) on 16 vCPUs (AMD EPYC), summing to 2.9 min."]}}